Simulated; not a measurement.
{"subject": "Segregation of Ti to the Σ5 (210)[001] symmetric tilt boundary of Mo (bcc)", "series": ["Guests at the Σ5 (210)[001] symmetric tilt boundary of Mo (bcc), in which the guest changes", "Ti at the grain boundaries of Mo (bcc), in which the boundary changes", "Ti at the Σ5 (210)[001] symmetric tilt boundary of bcc metals, in which the host changes"], "method": "Plane-wave PAW r²SCAN, at a cutoff of 450 eV, with no spin–orbit coupling, zero-point energy or entropy. The periodic cell has 146 sites and one guest for every 0.89 nm² of the boundary, 7.0 Å from its images. Its size is fixed, and its second boundary, whose atoms are held, is 13.1 Å away. The learned potential PET-MAD proposed forms at the boundary from 38 starts. r²SCAN relaxed 9 of those forms, mostly the likeliest to be lowest. The perfect crystal, in a cell of 128 sites, was searched likewise. The starts had the guest both on sites and in holes, and an atom that it replaces goes to the perfect crystal. A guest beside a vacancy wasn't tried, and a large one may lie lower there. Relaxations ran to 0.015 eV/Å, looser than the program's default, on 4 k-points with a Gaussian smearing of 0.25 eV. Each energy is a single point on 24 k-points, at a smearing of 0.15 eV, with a search for lower electronic states, extrapolated to no smearing. In those the program solves a few k-points and interpolates to the rest, which isn't its default, and the search's trials take a coarser mesh. The other cells' meshes are about as dense. The other methods are such single points on r²SCAN's lowest structures, scaled to their own volume of Mo: PBEsol (330 eV, lengths × 0.9932) and RPBE (330 eV, lengths × 1.008). Neighbours are an element's atoms up to 1.25 times as far as its nearest. A segregation energy is a form's energy less that of the guest's lowest form in the perfect crystal, so a negative one means that the boundary binds it. Whether the guest would dissolve or precipitate isn't tested.", "known_errors": "In our tests on 14 cases in metals, twice the area moved the lowest segregation energy by 0.04 eV on average (6% of the mean size, and at most 0.20 eV), and the change in the work of separation by 0.05 eV on average (5% of the mean size, and at most 0.39 eV). Harder searches on other potentials found a form over 0.05 eV lower, in the bulk or at the boundary, in none of 40 random cases, and on the faces in 1 of 40.", "lab_check": "This sort missed its lab check, of segregation energies in metals. Differences between guests' enthalpies in one metal were off by 0.43 eV, or 139% of their measured size. The median of three of our higher-energy boundaries stood for a polycrystal. Ours is the lowest site's energy at 0 K, while a measurement is made hot, and averages over many sites.", "clean_boundary": {"method": "r²SCAN", "crystal": "bcc", "sigma": 5, "disorientation_deg": 36.87, "energy_J_m2": 2.16, "excess_volume_A": 0.24, "work_of_separation_J_m2": 4.6, "roomiest_hole_radius_A": 2.07, "roomiest_hole_radius_in_the_bulk_A": 1.76, "repeat_in_coincidence_cells": 4, "found_by": "A search of 8,089 trials on interatomic potentials, ranked by the learned PET-MAD, varied the grains' slide, the boundary's number of atoms and its repeat, at the crystal's composition. r²SCAN relaxed the lowest candidates, and this is the lowest of those that ended soundly, or the simplest that ties with it. Another form lies within 3% of its energy."}, "in_the_perfect_crystal": [{"form": "in place of Mo", "r²SCAN": {"site_without_the_guest": {"neighbours": "14 Mo at a mean 2.91 Å", "Voronoi_volume_A3": 15.6}, "guest_to_neighbours_A": {"Mo": [2.74, 2.74, 2.74, 2.74, 2.74, 2.74, 2.74, 2.74, 3.14, 3.14, 3.14, 3.14, 3.14, 3.14]}, "guest_Voronoi_volume_A3": 15.8, "largest_move_of_the_host_A": 0.01, "guest_Bader_charge_e": 1.2}}], "at_the_boundary": [{"form": "in place of Mo, 3.7 Å from the plane", "such_places_per_nm2": 2.25, "r²SCAN": {"site_without_the_guest": {"neighbours": "14 Mo at a mean 2.92 Å", "Voronoi_volume_A3": 16.0}, "guest_to_neighbours_A": {"Mo": [2.73, 2.73, 2.74, 2.74, 2.78, 2.8, 2.84, 2.86, 3.04, 3.11, 3.14, 3.14, 3.16, 3.18]}, "guest_Voronoi_volume_A3": 16.2, "largest_move_of_the_host_A": 0.09, "guest_Bader_charge_e": 1.23, "segregation_energy_eV": 0.04}}, {"form": "in place of Mo, 3.7 Å from the plane", "such_places_per_nm2": 2.25, "r²SCAN": {"site_without_the_guest": {"neighbours": "14 Mo at a mean 2.92 Å", "Voronoi_volume_A3": 15.9}, "guest_to_neighbours_A": {"Mo": [2.72, 2.73, 2.74, 2.74, 2.77, 2.8, 2.83, 2.87, 3.04, 3.1, 3.14, 3.14, 3.16, 3.18]}, "guest_Voronoi_volume_A3": 16.1, "largest_move_of_the_host_A": 0.35, "guest_Bader_charge_e": 1.23, "segregation_energy_eV": 0.06}}, {"form": "in place of Mo, 1.5 Å from the plane", "such_places_per_nm2": 2.25, "r²SCAN": {"site_without_the_guest": {"neighbours": "14 Mo at a mean 3.01 Å", "Voronoi_volume_A3": 17.5}, "guest_to_neighbours_A": {"Mo": [2.73, 2.73, 2.73, 2.79, 2.82, 2.89, 2.92, 3.15, 3.18, 3.26, 3.28, 3.28, 3.3, 3.32]}, "guest_Voronoi_volume_A3": 17.9, "largest_move_of_the_host_A": 0.05, "guest_Bader_charge_e": 1.23, "segregation_energy_eV": 0.07}}, {"form": "in place of Mo, 1.5 Å from the plane", "such_places_per_nm2": 2.25, "r²SCAN": {"site_without_the_guest": {"neighbours": "14 Mo at a mean 3.02 Å", "Voronoi_volume_A3": 17.6}, "guest_to_neighbours_A": {"Mo": [2.73, 2.73, 2.74, 2.79, 2.82, 2.89, 2.93, 3.16, 3.18, 3.26, 3.28, 3.29, 3.3, 3.32]}, "guest_Voronoi_volume_A3": 17.9, "largest_move_of_the_host_A": 0.38, "guest_Bader_charge_e": 1.23, "segregation_energy_eV": 0.08}}, {"form": "in place of Mo, 3.7 Å from the plane", "such_places_per_nm2": 2.25, "r²SCAN": {"site_without_the_guest": {"neighbours": "14 Mo at a mean 2.91 Å", "Voronoi_volume_A3": 15.9}, "guest_to_neighbours_A": {"Mo": [2.72, 2.73, 2.74, 2.74, 2.77, 2.79, 2.84, 2.87, 3.05, 3.1, 3.13, 3.14, 3.17, 3.18]}, "guest_Voronoi_volume_A3": 16.1, "largest_move_of_the_host_A": 0.72, "guest_Bader_charge_e": 1.23, "segregation_energy_eV": 0.08}}, {"form": "in place of Mo, 1.4 Å from the plane", "such_places_per_nm2": 2.25, "r²SCAN": {"site_without_the_guest": {"neighbours": "14 Mo at a mean 3.03 Å", "Voronoi_volume_A3": 17.8}, "guest_to_neighbours_A": {"Mo": [2.74, 2.77, 2.8, 2.83, 2.87, 2.87, 2.95, 3.08, 3.15, 3.28, 3.29, 3.29, 3.31, 3.32, 3.37]}, "guest_Voronoi_volume_A3": 18.1, "largest_move_of_the_host_A": 0.08, "guest_Bader_charge_e": 1.24, "segregation_energy_eV": 0.1}}, {"form": "in place of Mo, 1.4 Å from the plane (the roomiest site)", "such_places_per_nm2": 2.25, "r²SCAN": {"site_without_the_guest": {"neighbours": "15 Mo at a mean 3.06 Å", "Voronoi_volume_A3": 18.1}, "guest_to_neighbours_A": {"Mo": [2.74, 2.81, 2.82, 2.82, 2.89, 2.95, 2.99, 3.08, 3.14, 3.27, 3.27, 3.28, 3.3, 3.31, 3.35]}, "guest_Voronoi_volume_A3": 18.4, "largest_move_of_the_host_A": 0.08, "guest_Bader_charge_e": 1.24, "segregation_energy_eV": 0.1}}, {"form": "in place of Mo, 2.5 Å from the plane (the tightest site)", "such_places_per_nm2": 2.25, "r²SCAN": {"site_without_the_guest": {"neighbours": "13 Mo at a mean 2.85 Å", "Voronoi_volume_A3": 15.2}, "guest_to_neighbours_A": {"Mo": [2.6, 2.61, 2.66, 2.7, 2.72, 2.74, 2.81, 2.82, 3.04, 3.06, 3.08, 3.14, 3.16]}, "guest_Voronoi_volume_A3": 15.3, "largest_move_of_the_host_A": 0.12, "guest_Bader_charge_e": 1.14, "segregation_energy_eV": 0.26}}], "lowest_form": {"segregation_energy_eV": {"r²SCAN": 0.04, "PBEsol": 0.06, "RPBE": 0.05}, "agreement": "In PBEsol the guest prefers the bulk. In r²SCAN and RPBE the value is within 0.05 eV of zero. They span 0.02 eV, or 33% of the largest."}, "cohesion": {"method": "The cell is parted at the weakest cut that was found for the clean boundary (others may be as weak) by 13 Å of vacuum, with a dipole correction, and relaxed. The change in the work of separation is the guest's energy on the faces less that in its lowest form at the boundary (Rice and Wang's measure), so a positive one strengthens it and a negative one embrittles it. This is ideal brittle parting, with no plasticity, and it matters only as far as the guest gathers there. r²SCAN relaxed 5 of the potential's forms on the faces. Some places that would also draw an added Mo atom out of the perfect crystal aren't counted for an added guest.", "lab_check": "This sort passed its lab check, of the sign of a guest's effect on cohesion in metals. Most of those measurements are loose, and the size of the change is unchecked.", "with_the_guest_in_its_lowest_form_on_or_just_under_either_face": {"form": "in place of Mo, 0.6 Å beneath the outermost plane of a face, though open to the vacuum", "r²SCAN": {"site_without_the_guest": {"neighbours": "5 Mo at a mean 2.64 Å"}, "guest_to_neighbours_A": {"Mo": [2.64, 2.64, 2.69, 2.7, 3.01, 3.2, 3.2, 3.2]}, "largest_move_of_the_host_A": 0.06, "guest_Bader_charge_e": 0.93, "change_in_work_function_eV": -0.04, "segregation_energy_eV": -0.24}, "change_in_work_of_separation_eV_per_guest": {"r²SCAN": -0.28, "PBEsol": -0.35, "RPBE": -0.26}, "at_this_coverage": {"r²SCAN": {"J_m2": -0.05, "percent_of_the_clean_work": -1.1}}, "agreement": "The methods agree on the sign. In r²SCAN, PBEsol and RPBE it lowers the work of separation of the boundary. They span 0.09 eV, or 26% of the largest."}, "with_the_guest_left_where_that_cut_finds_it": "That cut misses the guest, which stays 3.3 Å under a face."}, "structure": {"about": "The lowest form at the boundary, relaxed in r²SCAN, in Å, from the guest outwards. The boundary is normal to z.", "cell": [[12.603, 0.0, 0.0], [0.0, 7.045, 0.0], [0.0, 0.0, 26.192]], "atoms": "Ti 0.00 0.00 0.00; Mo 1.58 -2.08 -0.77; Mo -1.58 -2.08 -0.78; Mo 1.58 2.15 0.63; Mo -1.59 2.14 0.62; Mo 1.58 0.74 -2.17; Mo -1.58 0.74 -2.18; Mo -1.55 -0.77 2.25; Mo 1.55 -0.79 2.27; Mo -0.02 1.53 2.63; Mo 0.00 -2.78 1.38; Mo 3.14 0.00 -0.06; Mo -3.14 0.01 -0.08; Mo 0.00 -1.37 -2.85; Mo 0.00 2.83 -1.45; Mo 3.18 1.48 2.62; Mo -3.20 1.48 2.61; Mo -3.18 -2.78 1.21; Mo 3.19 -2.79 1.26; Mo 0.00 1.46 -4.25; Mo 3.15 -1.38 -2.89; Mo 3.15 2.84 -1.49; Mo -3.15 2.84 -1.52; Mo -3.15 -1.38 -2.92; Mo 0.05 -3.15 3.95; Mo 1.53 1.44 4.69; Mo -1.57 1.47 4.69; Mo -0.04 -0.68 5.16; Mo -4.71 -0.69 2.15; Mo 4.69 -0.71 2.17; Mo 4.72 -2.08 -0.80; Mo -4.73 -2.08 -0.82; Mo 4.74 2.13 0.57; Mo -4.75 2.13 0.56; Mo 1.57 -3.48 -3.59; Mo -1.57 -3.48 -3.61; Mo 4.73 0.72 -2.20; Mo 1.58 -0.69 -4.98; Mo -4.73 0.72 -2.22; Mo -1.58 -0.69 -5.00; Mo -2.45 -3.08 3.68; Mo 3.15 1.45 -4.27; Mo -3.15 1.45 -4.30; Mo 2.60 -3.14 3.75; Mo 3.15 -0.72 5.11; Mo -3.22 -0.73 5.08; Mo 6.30 0.01 -0.09; Mo 0.00 -2.77 -5.70; Mo -4.93 -3.15 3.38; Mo 4.67 1.48 4.68; Mo -4.73 1.51 4.66; Mo 1.56 2.14 -6.36; Mo -1.59 -2.77 6.11; Mo 1.54 -2.77 6.13; Mo 4.73 -3.49 -3.62; Mo -4.72 -3.49 -3.63; Mo -1.55 2.15 -6.38; Mo 5.09 -3.15 3.48; Mo 4.74 -0.69 -5.02; Mo -4.73 -0.69 -5.04; Mo 6.30 1.43 2.60; Mo 0.00 0.00 -6.97; Mo 6.30 -2.77 1.16; Mo -0.03 2.13 6.74; Mo -6.30 2.83 -1.55; Mo -6.30 -1.38 -2.94; Mo 3.15 -2.77 -5.72; Mo -3.15 -2.77 -5.75; Mo 1.54 0.01 7.39; Mo -1.61 0.01 7.37; Mo 3.13 0.01 -6.99; Mo 3.09 2.13 6.71; Mo -3.17 2.13 6.69; Mo -3.10 0.03 -7.07; Mo -6.30 1.45 -4.34; Mo 4.64 -2.79 6.00; Mo -4.73 -2.80 5.94; Mo 6.28 -0.78 5.05; Mo 4.71 2.14 -6.41; Mo -4.72 2.14 -6.42; Mo 1.59 -2.08 -7.94; Mo -0.03 -2.08 8.12; Mo -1.60 -2.05 -7.97; Mo 4.69 0.00 7.34; Mo -4.77 0.00 7.31; Mo 0.00 2.84 -8.40; Mo 3.12 -2.08 8.09; Mo -3.20 -2.07 8.07; Mo -6.30 -2.76 -5.78; Mo 1.43 0.39 -9.16; Mo -1.13 0.38 -9.32; Mo 3.11 2.80 -8.41; Mo 6.26 2.14 6.68; Mo -3.13 2.80 -8.42; Mo -1.61 2.83 8.82; Mo 1.54 2.82 8.84; Mo 4.76 -2.03 -8.01; Mo -0.04 0.72 9.51; Mo 6.29 0.04 -7.17; Mo -4.75 -1.99 -8.04; Mo 3.11 0.72 9.49; Mo -3.19 0.73 9.47; Mo 3.92 0.30 -9.45; Mo -3.63 0.38 -9.58; Mo 4.69 2.83 8.78; Mo -4.76 2.83 8.76; Mo 6.27 -2.08 8.05; Mo -1.61 -1.38 10.21; Mo 1.54 -1.38 10.23; Mo 6.28 2.77 -8.44; Mo 1.56 2.77 -10.46; Mo -1.63 2.80 -10.48; Mo -0.01 -1.99 -10.85; Mo 4.69 -1.38 10.18; Mo -4.76 -1.38 10.16; Mo 6.26 0.73 9.46; Mo -0.03 -3.49 10.93; Mo 3.08 -2.03 -10.88; Mo -6.19 0.39 -9.74; Mo -3.16 -2.05 -10.92; Mo -1.61 1.45 11.61; Mo 1.55 0.04 -11.72; Mo 1.54 1.45 11.63; Mo 4.73 2.80 -10.49; Mo -4.77 2.84 -10.49; Mo -3.19 -3.49 10.90; Mo 3.12 -3.49 10.92; Mo -1.66 0.02 -11.82; Mo -0.03 -0.69 12.34; Mo 4.69 1.45 11.57; Mo -4.76 1.45 11.55; Mo -0.04 2.14 -12.48; Mo -3.18 -0.69 12.30; Mo 3.11 -0.69 12.32; Mo 6.25 -2.08 -10.96; Mo 4.71 0.01 -11.90; Mo -4.77 0.00 -11.93; Mo 6.27 -3.49 10.88; Mo 3.13 2.15 -12.49; Mo -3.20 2.15 -12.52; Mo -1.61 -2.77 13.05; Mo 1.54 -2.76 13.08; Mo 6.26 -0.69 12.27; Mo 4.69 -2.77 13.02; Mo -4.76 -2.77 13.00; Mo 6.28 2.15 -12.54"}, "run_times": ["relaxations with the learned potential PET-MAD, which propose the guest's sites, 3 runs (128 to 146 atoms): 74 to 126 s each on 16 vCPUs (AMD EPYC, Intel Xeon).", "r²SCAN relaxation, 16 runs (128 to 146 atoms): 177 to 1,248 s each on 8 vCPUs (AMD EPYC, Intel Xeon).", "r²SCAN single point, with a search for lower electronic states, in the DFT code, 4 runs (128 to 146 atoms): 340 to 1,379 s each on 16 vCPUs (AMD EPYC).", "r²SCAN single point, with a search for lower electronic states, in the DFT code, 10 runs (128 to 146 atoms): 35 to 82 s each on one H200.", "PBEsol stresses of the perfect crystal, for its lattice, in the DFT code (1 atoms): 5 s on 16 vCPUs (AMD EPYC).", "PBEsol single point, with a search for lower electronic states, in the DFT code, 7 runs (128 to 146 atoms): 21 to 42 s each on one H200.", "RPBE stresses of the perfect crystal, for its lattice, in the DFT code (1 atoms): 4 s on 16 vCPUs (AMD EPYC).", "RPBE single point, with a search for lower electronic states, in the DFT code, 6 runs (128 to 146 atoms): 19 to 38 s each on one H200.", "RPBE single point, with a search for lower electronic states, in the DFT code (128 atoms): 17 s on one H100.", "r²SCAN relaxation, 7 runs (146 to 147 atoms): 13 to 25 s each on one H200.", "r²SCAN single point, with a search for lower electronic states, in the DFT code (146 atoms): 79 s on one H100."]}